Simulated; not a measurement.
{"material": "I-42m Ag₂BaGeS₄(001) on P2/c MgWO₄(010)", "family": "junctions of semiconductors and insulators", "design": {"substrate": "MgWO4", "film": "Ag2BaGeS4", "fit": 1}, "method": "One abrupt interface between two stoichiometric slabs in vacuum, at 0 K, with the film strained to the substrate. Indices are on the axes of each space group's standard setting. Each crystal was relaxed beforehand in r²SCAN+rVV10 in VASP. The learned potential PET-MAD ranked its faces and endings, and with D3 chose the arrangement, and but for magnetic metals and some other magnets set the film's thinning and inner displacements and each slab's far face, which DFT holds as they are. r²SCAN+rVV10 in our DFT code (PAW, 480 eV, dipole correction) relaxed up to 6 Å on each side of the interface, and the same atoms of each slab alone, for up to three pairs of endings. The values are those of the pair with the highest work of separation less the cost of its two cuts, which is the potential's less what the bare slabs gain in DFT. Band edges are those of the unstrained bulk crystals in HSE06, plus any spin–orbit shift from r²SCAN in VASP, lined up by the atoms' potentials in each slab's middle, and followed to the interface along any field there.", "check_against_measurements": {"summary": "The valence offsets were compared with published measurements on 103 pairs, whatever face was measured, and the conduction offsets on 40, many of them derived from measured gaps. They were 0.91 and 0.93 eV off (root mean square). Half of the valence offsets were within 0.38 eV, but 19 missed by over 1 eV, and the worst by 3.9 eV. Sorted afterwards, those with a face that is said to be made neutral by a partly filled plane, or with a warning of a field, did no better than predicting no change, and those with a gap of over 6 eV were about 1.2 eV off. The work and the dipole are unchecked. About a fifth of the library was added after this comparison: most of its magnets, ordered alloys and semimetals, every crystal of over 24 atoms, and those with Pr, Nd or a noble gas.", "properties": {"valence offset": {"bar": "missed, with a mean error in a change of 0.92 eV, against a bar of 0.35 and 1.76 for predicting no change", "least_change_taken_as_resolved": "0.95 eV"}, "conduction offset": {"bar": "missed, with a mean error in a change of 0.70 eV, against a bar of 0.35 and 1.42 for predicting no change", "least_change_taken_as_resolved": "0.95 eV"}}}, "known_limit": "Our DFT code often warns that a k-mesh, which is shifted off Γ, lacks the crystal's symmetry. For 107 bulk crystals with that warning, the HSE06 gaps were within 0.1 eV of VASP's. Its effect on the slabs is untested.", "warnings": ["Nothing tests how far the two crystals would react in time, or whether this interface could be grown. Other faces, endings or oxygen contents can give very different values."], "caution": "Some of these results are doubtful; see the notes after them.", "substrate": {"formula": "MgWO4", "space_group": "P2/c", "lattice_lengths_A": [4.658, 5.651, 4.908], "face": "(010)", "cells_in_the_ending": 1, "outer_planes_before_relaxing": "MgO₂, W at 1.1 Å, O₂ at 1.5 Å, O₂ at 2.7 Å", "on_the_relaxed_bare_face": "each element's outermost atom lies at a depth of 0.0 Å for O, 0.5 Å for Mg and 1.1 Å for W", "hse06_gap_eV": 4.81, "r2scan_rvv10_gap_without_spin_orbit_coupling_eV": 3.78, "spin_orbit_coupling_included": true, "bare_ionisation_energy_eV": 7.97, "bare_electron_affinity_eV": 3.15}, "film": {"formula": "Ag2BaGeS4", "space_group": "I-42m", "lattice_lengths_A": [6.813, 6.813, 8.001], "face": "(001)", "cells_in_the_ending": 1, "outer_planes_before_relaxing": "Ag, S₂ at 0.7 Å, BaGe at 2.0 Å (the cut goes through a plane of Ag₂, and leaves it partly filled, with Ag)", "on_the_relaxed_bare_face": "each element's outermost atom lies at a depth of 0.0 Å for S, 0.1 Å for Ag, 1.2 Å for Ge and 1.5 Å for Ba", "note": "The lattice lengths are the unstrained crystal's, and the bare levels the strained film's.", "hse06_gap_eV": 1.63, "r2scan_rvv10_gap_without_spin_orbit_coupling_eV": 0.98, "spin_orbit_coupling_included": true, "bare_ionisation_energy_eV": 5.48, "bare_electron_affinity_eV": 3.85}, "fit": "1 cell of Ag₂BaGeS₄(001) on 2 of MgWO₄(010), with [010] along [101], in 45.7 Å² and 144 atoms; the film is strained by +1.9% and −3.3% in the plane and +1.3% along its normal", "values": {"valence_offset_eV": 2.34, "conduction_offset_eV": -0.85, "work_of_separation_J_per_m2": 0.49, "shortest_distance_across_A": 2.61, "interface_dipole_eV": -0.15, "alignment": "straddling (type I), with the lower conduction edge in Ag₂BaGeS₄ and the higher valence edge in Ag₂BaGeS₄"}, "standard_errors": {}, "definitions": {"valence_offset_eV": "The film's valence edge less the substrate's.", "conduction_offset_eV": "The film's conduction edge less the substrate's.", "work_of_separation_J_per_m2": "The energy to part the interface into two relaxed slabs, with the film still strained.", "shortest_distance_across_A": "The shortest distance between an atom of the substrate and one of the film.", "interface_dipole_eV": "How far joining raises the film's levels against the substrate's, from where a common vacuum level puts them."}, "search": ["the learned potential PET-MAD, with D3's dispersion, relaxed 32 placings, and has a work of separation of 0.47 J/m² for this one", "MgWO₄ ends, before relaxing and in one cell of its face, in MgO₂, W at 1.1 Å, O₂ at 1.5 Å, O₂ at 2.7 Å", "Ag₂BaGeS₄ ends, before relaxing and in one cell of its face, in Ag, S₂ at 0.7 Å, BaGe at 2.0 Å (the cut goes through a plane of Ag₂, and leaves it partly filled, with Ag)"], "other_endings": [], "bonding": "shortest distance across 2.61 Å (Ag–O, the film's atom first); contacts within 1.17 times their covalent radii and 0.7 Å of both atoms' shortest: S–Mg 4.4 per nm² at 2.70–2.71 Å", "structure": {"cell_A": [[-4.62, 4.908, 0.0], [-4.696, -4.908, 0.0], [0.0, 0.0, 60.48]], "symbols": "O O Mg W O O O O W Mg O O O O Mg W O O O O W Mg O O O O Mg W O O O O W Mg O O O O Mg W O O O O W Mg O O O O Mg W O O O O W Mg O O O O Mg W O O O O W Mg O O O O Mg W O O O O W Mg O O O O Mg W O O O O W Mg O O Ag S S Ba Ge S S Ag Ag S S Ba Ge S S Ag Ag S S Ba Ge S S Ag Ag S S Ba Ge S S Ag Ag S S Ba Ge S S Ag Ag S S Ba Ge S S Ag", "substrate_atoms": 96, "positions_from_the_learned_potential_A": [[-8.12, -0.33, 7.08], [-5.89, -2.11, 7.08], [-4.66, 1.23, 7.63], [-7.0, -1.22, 8.14], [-3.35, 2.19, 8.66], [-1.3, 0.27, 8.66], [-5.98, -2.17, 9.84], [-8.02, -0.28, 9.84], [-2.32, 1.23, 10.31], [-4.67, -1.23, 11.1], [-1.13, 0.48, 11.41], [-3.51, 1.98, 11.41], [-8.19, -0.48, 12.77], [-5.8, -1.97, 12.77], [-4.65, 1.23, 13.05], [-7.0, -1.23, 13.88], [-3.33, 2.14, 14.31], [-1.31, 0.32, 14.31], [-5.99, -2.14, 15.52], [-8.0, -0.32, 15.52], [-2.32, 1.23, 15.95], [-4.67, -1.23, 16.78], [-1.12, 0.48, 17.06], [-3.52, 1.97, 17.06], [-8.19, -0.48, 18.42], [-5.8, -1.97, 18.42], [-4.65, 1.23, 18.7], [-7.0, -1.23, 19.53], [-3.33, 2.14, 19.96], [-1.31, 0.32, 19.96], [-5.99, -2.14, 21.17], [-8.0, -0.32, 21.17], [-2.32, 1.23, 21.6], [-4.67, -1.23, 22.43], [-1.12, 0.48, 22.71], [-3.52, 1.97, 22.71], [-8.18, -0.48, 24.08], [-5.8, -1.97, 24.08], [-4.65, 1.23, 24.37], [-7.0, -1.23, 25.19], [-3.32, 2.16, 25.64], [-1.3, 0.3, 25.62], [-5.96, -2.18, 26.86], [-8.01, -0.28, 26.86], [-2.27, 1.18, 27.3], [-4.7, -1.16, 27.95], [-1.19, 0.29, 28.43], [-3.44, 1.97, 28.35], [-3.46, -0.33, 7.08], [-5.85, 2.8, 7.08], [-4.69, -3.67, 7.63], [-2.35, -1.22, 8.14], [-3.38, -2.71, 8.66], [-5.96, 0.27, 8.66], [-5.94, 2.74, 9.84], [-3.36, -0.28, 9.84], [-6.98, 1.23, 10.31], [-4.63, 3.68, 11.1], [-5.79, 0.48, 11.41], [-3.55, -2.93, 11.41], [-3.53, -0.48, 12.77], [-5.76, 2.94, 12.77], [-4.69, -3.68, 13.05], [-2.34, -1.23, 13.88], [-3.36, -2.77, 14.31], [-5.97, 0.32, 14.31], [-5.95, 2.77, 15.52], [-3.35, -0.32, 15.52], [-6.98, 1.23, 15.95], [-4.63, 3.68, 16.78], [-5.78, 0.48, 17.06], [-3.55, -2.94, 17.06], [-3.53, -0.48, 18.42], [-5.76, 2.94, 18.42], [-4.69, -3.68, 18.7], [-2.34, -1.23, 19.53], [-3.36, -2.77, 19.96], [-5.97, 0.32, 19.96], [-5.95, 2.77, 21.17], [-3.35, -0.32, 21.17], [-6.98, 1.23, 21.6], [-4.63, 3.68, 22.43], [-5.78, 0.48, 22.71], [-3.55, -2.94, 22.71], [-3.53, -0.48, 24.06], [-5.76, 2.93, 24.07], [-4.68, -3.68, 24.35], [-2.34, -1.23, 25.17], [-3.36, -2.75, 25.62], [-5.97, 0.29, 25.63], [-5.93, 2.76, 26.81], [-3.35, -0.31, 26.81], [-6.99, 1.26, 27.3], [-4.57, 3.6, 27.95], [-5.83, 0.47, 28.36], [-3.46, -2.76, 28.42], [-4.63, 1.22, 53.34], [-6.92, 1.78, 53.4], [-2.33, 0.66, 53.4], [-6.97, -1.23, 52.01], [-2.32, -1.23, 52.24], [-4.08, -1.27, 50.88], [-5.17, 3.71, 50.88], [-4.66, -3.69, 50.11], [-4.62, 1.23, 50.22], [-2.3, 1.82, 49.29], [-6.95, 0.62, 49.29], [-2.31, -1.23, 48.09], [-6.97, -1.23, 48.08], [-4.06, 3.68, 46.79], [-5.18, -1.23, 46.79], [-4.62, 1.22, 46.06], [-4.66, -3.68, 46.06], [-6.95, 1.83, 45.26], [-2.3, 0.62, 45.26], [-6.97, -1.23, 44.04], [-2.31, -1.23, 44.03], [-4.1, -1.23, 42.74], [-5.15, 3.67, 42.74], [-4.66, -3.68, 42.01], [-4.62, 1.22, 42.01], [-2.29, 1.83, 41.21], [-6.96, 0.62, 41.21], [-2.31, -1.23, 39.98], [-6.97, -1.23, 39.97], [-4.06, 3.68, 38.69], [-5.18, -1.23, 38.69], [-4.62, 1.22, 37.95], [-4.66, -3.68, 37.96], [-6.95, 1.83, 37.16], [-2.3, 0.62, 37.15], [-6.97, -1.23, 35.93], [-2.31, -1.23, 35.92], [-4.11, -1.24, 34.65], [-5.14, 3.69, 34.65], [-4.66, -3.68, 33.68], [-4.63, 1.22, 33.99], [-2.34, 1.85, 33.06], [-6.91, 0.6, 33.05], [-2.32, -1.23, 31.99], [-6.98, -1.23, 31.78], [-4.16, 3.79, 30.63], [-5.1, -1.35, 30.63], [-4.66, -3.69, 30.55]], "relaxed_positions_A": [[-8.12, -0.33, 7.08], [-5.89, -2.11, 7.08], [-4.66, 1.23, 7.63], [-7.0, -1.22, 8.14], [-3.35, 2.19, 8.66], [-1.3, 0.27, 8.66], [-5.98, -2.17, 9.84], [-8.02, -0.28, 9.84], [-2.32, 1.23, 10.31], [-4.67, -1.23, 11.1], [-1.13, 0.48, 11.41], [-3.51, 1.98, 11.41], [-8.19, -0.48, 12.77], [-5.8, -1.97, 12.77], [-4.65, 1.23, 13.05], [-7.0, -1.23, 13.88], [-3.33, 2.14, 14.31], [-1.31, 0.32, 14.31], [-5.99, -2.14, 15.52], [-8.0, -0.32, 15.52], [-2.32, 1.23, 15.95], [-4.67, -1.23, 16.78], [-1.12, 0.48, 17.06], [-3.52, 1.97, 17.06], [-8.19, -0.48, 18.42], [-5.8, -1.97, 18.42], [-4.65, 1.23, 18.7], [-7.0, -1.23, 19.53], [-3.33, 2.14, 19.96], [-1.31, 0.32, 19.96], [-5.99, -2.14, 21.17], [-8.0, -0.32, 21.17], [-2.32, 1.23, 21.6], [-4.67, -1.23, 22.43], [-1.12, 0.48, 22.71], [-3.52, 1.97, 22.71], [-8.18, -0.48, 24.09], [-5.8, -1.97, 24.09], [-4.65, 1.23, 24.38], [-6.99, -1.23, 25.2], [-3.32, 2.15, 25.64], [-1.3, 0.3, 25.62], [-5.97, -2.18, 26.86], [-8.01, -0.28, 26.86], [-2.29, 1.18, 27.3], [-4.71, -1.17, 27.97], [-1.21, 0.29, 28.43], [-3.45, 1.97, 28.36], [-3.46, -0.33, 7.08], [-5.85, 2.8, 7.08], [-4.69, -3.67, 7.63], [-2.35, -1.22, 8.14], [-3.38, -2.71, 8.66], [-5.96, 0.27, 8.66], [-5.94, 2.74, 9.84], [-3.36, -0.28, 9.84], [-6.98, 1.23, 10.31], [-4.63, 3.68, 11.1], [-5.79, 0.48, 11.41], [-3.55, -2.93, 11.41], [-3.53, -0.48, 12.77], [-5.76, 2.94, 12.77], [-4.69, -3.68, 13.05], [-2.34, -1.23, 13.88], [-3.36, -2.77, 14.31], [-5.97, 0.32, 14.31], [-5.95, 2.77, 15.52], [-3.35, -0.32, 15.52], [-6.98, 1.23, 15.95], [-4.63, 3.68, 16.78], [-5.78, 0.48, 17.06], [-3.55, -2.94, 17.06], [-3.53, -0.48, 18.42], [-5.76, 2.94, 18.42], [-4.69, -3.68, 18.7], [-2.34, -1.23, 19.53], [-3.36, -2.77, 19.96], [-5.97, 0.32, 19.96], [-5.95, 2.77, 21.17], [-3.35, -0.32, 21.17], [-6.98, 1.23, 21.6], [-4.63, 3.68, 22.43], [-5.78, 0.48, 22.71], [-3.55, -2.94, 22.71], [-3.53, -0.48, 24.07], [-5.77, 2.93, 24.07], [-4.68, -3.68, 24.36], [-2.34, -1.23, 25.18], [-3.36, -2.76, 25.62], [-5.97, 0.3, 25.64], [-5.92, 2.76, 26.81], [-3.36, -0.31, 26.81], [-6.99, 1.26, 27.3], [-4.57, 3.61, 27.97], [-5.84, 0.47, 28.36], [-3.46, -2.76, 28.42], [-4.63, 1.23, 53.36], [-6.93, 1.79, 53.42], [-2.34, 0.66, 53.42], [-6.98, -1.23, 52.02], [-2.32, -1.23, 52.26], [-4.09, -1.26, 50.89], [-5.17, 3.71, 50.9], [-4.67, -3.69, 50.13], [-4.63, 1.23, 50.24], [-2.3, 1.82, 49.31], [-6.95, 0.63, 49.31], [-2.32, -1.23, 48.1], [-6.98, -1.23, 48.09], [-4.07, 3.68, 46.81], [-5.19, -1.23, 46.81], [-4.63, 1.23, 46.07], [-4.67, -3.68, 46.08], [-6.95, 1.83, 45.28], [-2.3, 0.62, 45.28], [-6.98, -1.23, 44.05], [-2.32, -1.23, 44.04], [-4.11, -1.23, 42.76], [-5.15, 3.68, 42.76], [-4.67, -3.68, 42.02], [-4.63, 1.23, 42.03], [-2.29, 1.83, 41.23], [-6.96, 0.62, 41.22], [-2.32, -1.23, 40.0], [-6.98, -1.23, 39.99], [-4.07, 3.68, 38.7], [-5.19, -1.23, 38.7], [-4.63, 1.23, 37.97], [-4.67, -3.68, 37.98], [-6.95, 1.83, 37.18], [-2.3, 0.62, 37.17], [-6.98, -1.23, 35.95], [-2.32, -1.23, 35.94], [-4.11, -1.24, 34.66], [-5.15, 3.69, 34.66], [-4.66, -3.68, 33.68], [-4.63, 1.23, 34.01], [-2.34, 1.86, 33.08], [-6.92, 0.6, 33.08], [-2.32, -1.23, 32.0], [-6.98, -1.23, 31.79], [-4.16, 3.78, 30.64], [-5.1, -1.34, 30.64], [-4.67, -3.69, 30.54]], "largest_force_eV_per_A": 0.043}, "notes_on_the_results": {"warnings": ["Ag₂BaGeS₄'s bare levels, and so the dipole, are those of its partly filled plane, and may be far from a real surface's. So may the line-up, where the crystals hardly bond."]}, "run_times": ["structure search with the learned potential PET-MAD and D3 (144 atoms): 217 s on 16 vCPUs (Intel Xeon).", "r²SCAN+rVV10 potentials and edges of a bulk crystal in our DFT code, 2 runs (8 to 12 atoms): 5 s each on 16 vCPUs (AMD EPYC).", "HSE06 band edges of a bulk crystal in our DFT code, 2 runs (8 to 12 atoms): 12 to 13 s each on 16 vCPUs (AMD EPYC).", "r²SCAN+rVV10 relaxation of a slab in our DFT code, 3 runs (48 to 144 atoms): 75 to 334 s each on 16 vCPUs (AMD EPYC).", "r²SCAN+rVV10 single point of a slab in our DFT code, 3 runs (48 to 144 atoms): 42 to 346 s each on 16 vCPUs (AMD EPYC, Intel Xeon)."]}